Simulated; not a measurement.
{"series": "Reactions with Ga(CH3)3 in the gas: exchange of ligands, by its Ga–CH3, at a precursor's CH2CHCH2", "what_changes": "the precursor, which may be a fragment of one or the product of its earlier exchanges, and may never have been made", "about": "These values are gathered from the members' own records, and the series may have further members that aren't given here. A pair of members is compared in the methods that have both. The methods disagree on it if two put it in opposite orders, each by more than any stated margin, and it's otherwise too close to tell if one is within that margin. Signs are counted likewise. A percentage is null where the mean size is within the margin. Agreement between methods doesn't show that they're right.", "quantities": [{"quantity": "the reaction's enthalpy at 298 K, in kJ/mol", "methods_and_checks": ["Single points in def2-TZVPD in PySCF, on ωB97X-D3(BJ) structures (or in a few cases ωB97X-V's) that the learned potential OrbMol-v2 proposed, with harmonic thermal terms. Each is one reaction of free molecules in the gas, which was listed by rule, and the pair may react faster in another way. Against measurements on small molecules, ωB97M-V missed three of our five marks. Its reaction enthalpies are off by 7 kJ/mol on average (8%) in 27 cases with no transition metal, which passed, and by 20 (24%) in 14 with one, which missed. Its 16 rates of abstraction are off threefold on average, which passed. Its 12 other rates are off twentyfold, and their changes between like cases by 106%, which missed. The worst are its only two of transition metals: Ti(NMe2)4 with NH3 is ten million times too slow, for no known reason, and Fe(CO)4 with H2, which changes spin, 20,000 times too fast. Its 20 activation energies are off by 7 kJ/mol (42%), which missed. In that order CCSD(T), which lacks that Ti case, is off by 6%, 16%, elevenfold, eightfold and 21%. Four more cases have no calculated rate. Nearly all the rates are of silanes and germanes, and none is of Mo, W, Ru, Rh or Ir, nor of an exchange between centres, a silylation, an addition to an oxo or a transfer of O."], "members": [{"member": "Ni(CH2CHCH2)2 + Ga(CH3)3 → Ni(CH2CHCH2)(CH3) + Ga(CH2CHCH2)(CH3)2", "note": "Its own record has doubts.", "ωB97M-V": 144.8, "PW6B95-D3(BJ)": 147.9, "PBE0-D3(BJ)": 148.1, "r²SCAN-D4": 158.9}, {"member": "Ni(CH2CHCH2)Cp + Ga(CH3)3 → Ni(CH3)Cp + Ga(CH2CHCH2)(CH3)2 (Cp is cyclopentadienyl, C5H5) (Ni(CH3)Cp as a triplet)", "note": "Its own record has doubts.", "ωB97M-V": 105.4, "PW6B95-D3(BJ)": 107.1, "PBE0-D3(BJ)": 104.1, "r²SCAN-D4": 146.6}, {"member": "Pt(CH2CHCH2)2 + Ga(CH3)3 → Pt(CH2CHCH2)(CH3) + Ga(CH2CHCH2)(CH3)2", "note": "Its own record has doubts.", "ωB97M-V": 127.1, "PBE0-D3(BJ)": 125.3, "r²SCAN-D4": 120.6}, {"member": "Rh(CH2CHCH2)(CO)2 + Ga(CH3)3 → Rh(CH3)(CO)2 + Ga(CH2CHCH2)(CH3)2", "ωB97M-V": 160.5, "PW6B95-D3(BJ)": 161.1, "PBE0-D3(BJ)": 160.1, "r²SCAN-D4": 161.1}], "agreement": {"margin": 4.0, "all methods": {"on_each_member's_sign": {"agree": 4, "disagree": 0}, "on_each_pair's_order": {"agree": 4, "disagree": 1, "too_close_to_tell": 1}}, "PBE0-D3(BJ) against ωB97M-V": {"on_each_member's_sign": {"agree": 4, "disagree": 0}, "on_each_pair's_order": {"agree": 6, "disagree": 0}, "mean_difference": -0.05, "mean_absolute_difference_as_percent_of_the_mean_size": 1.3, "mean_absolute_difference_in_changes_between_members_as_percent_of_their_mean_size": 8.9}, "r²SCAN-D4 against ωB97M-V": {"on_each_member's_sign": {"agree": 4, "disagree": 0}, "on_each_pair's_order": {"agree": 4, "disagree": 1, "too_close_to_tell": 1}, "mean_difference": 12.3, "mean_absolute_difference_as_percent_of_the_mean_size": 11.6, "mean_absolute_difference_in_changes_between_members_as_percent_of_their_mean_size": 85.6}, "PW6B95-D3(BJ) against ωB97M-V": {"on_each_member's_sign": {"agree": 3, "disagree": 0}, "on_each_pair's_order": {"agree": 3, "disagree": 0}, "mean_difference": 1.8, "mean_absolute_difference_as_percent_of_the_mean_size": 1.3, "mean_absolute_difference_in_changes_between_members_as_percent_of_their_mean_size": 4.5}}}]}